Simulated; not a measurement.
{"formula": "KYNb6F18", "space_group": "R3", "property": "orbital make-up of the electronic states", "method": {"name": "r²SCAN, with Löwdin's projections of the states", "program": "our DFT code", "known_error": "In our tests on 61 crystals, our DFT code and VASP agreed within 0.05 eV on a centre and 1 point on a share nine times in ten, but another choice of orbitals often changes a share by 10 to 60% of itself, and typically moves a centre by 0.1 eV, or by 0.3 for an early metal's d and 0.7 for a metal's p."}, "notes": ["Our DFT code projects the states on free atoms' orbitals, made orthogonal by Löwdin's method, and our own script averages over energy, so counts and shares are approximate.", "A shell's centre is the mean energy of the middle 80% of its filled states, over all its element's atoms, and its marks are the means around their 10% and 90% points. Its count includes its share of the bonds, so a formally empty shell has one too.", "What a shell has below the lowest energy that is counted, as in the 2s bands of N, O and F, is left out, so its count can be short.", "Energies are from the valence-band top, and states are counted down to −12 eV, or −17 for K 3p. A shell may have gaps between its marks, so its centre is a mean and needn't be a level. Weight in a distant band can pull a mark far out, and the centre too.", "The shares of the highest filled and the lowest empty state are means over any states that are degenerate with them. Those within 0.3 eV can differ, since a flatter band nearby can outweigh that state.", "The rest of the states lies in shells that aren't named, such as most elements' outer s, or in no orbital, as between the atoms. Most metals' empty p shells aren't projected on, so their neighbours' counts and shares take in part of that weight.", "The d shell of Y is wide enough to take in part of the neighbours' states, so its weight in the filled states can be too high.", "The remaining notes are on the crystal's structure and ground state.", "The gap of a halide in r²SCAN is typically 25 to 35% too narrow, by our tests."], "structure": {"cell": {"a": 7.936, "c": 22.225}, "sites": [["K", "3a", 0, 0, -0.0089], ["Y", "3a", 0, 0, 0.2683], ["Nb", "9b", 0.0481, 0.2198, 0.8178], ["Nb", "9b", 0.1634, 0.7164, 0.3837], ["F", "9b", 0.0131, 0.2241, 0.2096], ["F", "9b", 0.0406, 0.2507, 0.4323], ["F", "9b", 0.0566, 0.2508, 0.6621], ["F", "9b", 0.1216, 0.6927, 0.992], ["F", "9b", 0.1444, 0.7231, 0.7635], ["F", "9b", 0.161, 0.7156, 0.5456]], "relaxed_in": "r²SCAN", "starting_structure": "a guess, made by putting other elements into another crystal's structure, and relaxing or resizing it with learned potentials"}, "values": {"filled_shells": {"K 3p": {"electrons_per_atom": 6.0, "centre_eV": -14.12, "lower_mark_eV": -14.1, "upper_mark_eV": -14.1}, "Y 4d": {"electrons_per_atom": 0.9, "centre_eV": -6.74, "lower_mark_eV": -7.6, "upper_mark_eV": -5.4}, "Nb 4d": {"electrons_per_atom": 3.2, "centre_eV": -3.37, "lower_mark_eV": -7.9, "upper_mark_eV": -0.8}, "F 2p": {"electrons_per_atom": 5.5, "centre_eV": -6.62, "lower_mark_eV": -7.9, "upper_mark_eV": -5.5}}, "shares_within_0.3_eV_of_the_valence_band_top_percent": {"Nb 4d": 67, "F 2p": 26, "the rest": 7}, "shares_within_0.3_eV_of_the_conduction_band_bottom_percent": {"Nb 4d": 88, "F 2p": 10, "the rest": 2}, "shares_of_the_highest_filled_state_percent": {"Nb 4d": 67, "F 2p": 26, "the rest": 7}, "shares_of_the_lowest_empty_state_percent": {"Nb 4d": 86, "F 2p": 11, "the rest": 3}}, "ground_state": {"method": "r²SCAN", "program": "our DFT code", "energy_above_hull_meV_per_atom": 1, "magnetic_order": "none"}, "notes_on_the_results": {"notes": ["The highest energy at which K 3p holds most of the states is −14.10 eV, and the next band begins 5.90 eV above that."]}, "run_times": {"this_property": ["Our DFT code, r²SCAN single point with density of states (26 atoms, 4×4×4 k-mesh, 9×9×9 k-mesh for the density of states): 2.2 min on 16 vCPUs (Intel Xeon)."]}}